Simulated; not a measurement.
{"material": "I4/mcm KInTe₂(211) on Cmc2₁ Si₂N₂O(100)", "family": "junctions of semiconductors and insulators", "design": {"substrate": "Si2N2O", "film": "KInTe2", "fit": 1}, "method": "One abrupt interface between two stoichiometric slabs in vacuum, at 0 K, with the film strained to the substrate. Indices are on the axes of each space group's standard setting. Each crystal was relaxed beforehand in r²SCAN+rVV10 in VASP. The learned potential PET-MAD ranked its faces and endings, and with D3 chose the arrangement, and but for magnetic metals and some other magnets set the film's thinning and inner displacements and each slab's far face, which DFT holds as they are. r²SCAN+rVV10 in our DFT code (PAW, 480 eV, dipole correction) relaxed up to 6 Å on each side of the interface, and the same atoms of each slab alone, for up to three pairs of endings. The values are those of the pair with the highest work of separation less the cost of its two cuts, which is the potential's less what the bare slabs gain in DFT. That pair's bare substrate is then looked up in a table, made once beforehand, of the slabs that this library's calculations relaxed for the same cut of that face. The lowest in the same cell and on the same k-mesh is taken, unless one on another mesh, or in a smaller cell that tiles this one, is clearly lower. Any with more paired anions is passed over. The table's slab is run as it stands, in this cell and on this k-mesh, and here it's 0.39 J/m² lower than the search's own. So the work of separation, the substrate's bare levels and the dipole are that slab's. The bare film is the search's own, and may not be its lowest. The field that carries the joined cell's band edges to the interface is still fitted with the search's own slab. Band edges are those of the unstrained bulk crystals in HSE06, plus any spin–orbit shift, lined up by the atoms' potentials in each slab's middle, and followed to the interface along any field there. The spin–orbit shifts of KInTe₂ are from r²SCAN in VASP.", "check_against_measurements": {"summary": "The valence offsets were compared with published measurements on 103 pairs, whatever face was measured, and the conduction offsets on 40, many of them derived from measured gaps. They were 0.91 and 0.93 eV off (root mean square). Half of the valence offsets were within 0.38 eV, but 19 missed by over 1 eV, and the worst by 3.9 eV. Sorted afterwards, those with a face that is said to be made neutral by a partly filled plane, or with a warning of a field, did no better than predicting no change, and those with a gap of over 6 eV were about 1.2 eV off. The work and the dipole are unchecked. About a fifth of the library was added after this comparison: most of its magnets, ordered alloys and semimetals, every crystal of over 24 atoms, and those with Pr, Nd or a noble gas.", "properties": {"valence offset": {"bar": "missed, with a mean error in a change of 0.92 eV, against a bar of 0.35 and 1.76 for predicting no change", "least_change_taken_as_resolved": "0.95 eV"}, "conduction offset": {"bar": "missed, with a mean error in a change of 0.70 eV, against a bar of 0.35 and 1.42 for predicting no change", "least_change_taken_as_resolved": "0.95 eV"}}}, "warnings": ["Nothing tests how far the two crystals would react in time, or whether this interface could be grown. Other faces, endings or oxygen contents can give very different values."], "caution": "Some of these results are doubtful; see the notes after them.", "substrate": {"formula": "Si2N2O", "space_group": "Cmc2_1", "lattice_lengths_A": [8.874, 5.489, 4.849], "face": "(100)", "cells_in_the_ending": 1, "outer_planes_before_relaxing": "O, Si₂ at 1.6 Å, N₂ at 1.9 Å, N₂ at 2.5 Å (the cut goes through a plane of O₂, and leaves it partly filled, with O)", "on_the_relaxed_bare_face": "each element's outermost atom lies at a depth of 0.0 Å for O, 1.2 Å for Si and 1.4 Å for N", "hse06_gap_eV": 6.65, "r2scan_rvv10_gap_without_spin_orbit_coupling_eV": 5.54, "spin_orbit_coupling_included": false, "bare_ionisation_energy_eV": 8.06, "bare_electron_affinity_eV": 1.41}, "film": {"formula": "KInTe2", "space_group": "I4/mcm", "lattice_lengths_A": [8.621, 8.621, 7.336], "face": "(211)", "cells_in_the_ending": 1, "outer_planes_before_relaxing": "KInTe, Te₂ at 0.9 Å, KInTe at 1.6 Å", "on_the_relaxed_bare_face": "each element's outermost atom lies at a depth of 0.0 Å for K, 0.2 Å for Te and 0.6 Å for In", "note": "The lattice lengths are the unstrained crystal's, and the bare levels the strained film's.", "hse06_gap_eV": 1.61, "r2scan_rvv10_gap_without_spin_orbit_coupling_eV": 1.31, "spin_orbit_coupling_included": true, "bare_ionisation_energy_eV": 4.95, "bare_electron_affinity_eV": 3.34}, "fit": "1 cell of KInTe₂(211) on 3 of Si₂N₂O(100), with [1-1-1] along [01-1], in 79.9 Å² and 206 atoms; the film is strained by +4.8% and −4.6% in the plane and +0.4% along its normal", "values": {"valence_offset_eV": 2.46, "conduction_offset_eV": -2.58, "work_of_separation_J_per_m2": 1.1, "shortest_distance_across_A": 2.03, "interface_dipole_eV": -0.66, "alignment": "straddling (type I), with the lower conduction edge in KInTe₂ and the higher valence edge in KInTe₂"}, "standard_errors": {}, "definitions": {"valence_offset_eV": "The film's valence edge less the substrate's.", "conduction_offset_eV": "The film's conduction edge less the substrate's.", "work_of_separation_J_per_m2": "The energy to part the interface into two relaxed slabs, with the film still strained.", "shortest_distance_across_A": "The shortest distance between an atom of the substrate and one of the film.", "interface_dipole_eV": "How far joining raises the film's levels against the substrate's, from where a common vacuum level puts them."}, "search": ["the learned potential PET-MAD, with D3's dispersion, relaxed 32 placings, and has a work of separation of 1.46 J/m² for this one, against its own bare slabs", "Si₂N₂O ends, before relaxing and in one cell of its face, in O, Si₂ at 1.6 Å, N₂ at 1.9 Å, N₂ at 2.5 Å (the cut goes through a plane of O₂, and leaves it partly filled, with O)", "KInTe₂ ends, before relaxing and in one cell of its face, in KInTe, Te₂ at 0.9 Å, KInTe at 1.6 Å"], "other_endings": [], "bonding": "shortest distance across 2.03 Å (In–O, the film's atom first); contacts within 1.17 times their covalent radii and 0.7 Å of both atoms' shortest: In–O 1.3 per nm² at 2.03 Å, K–O 2.5 per nm² at 2.47–2.57 Å, Te–Si 2.5 per nm² at 2.56–2.63 Å", "structure": {"cell_A": [[4.849, 5.489, 0.0], [-9.698, 5.489, 0.0], [0.0, 0.0, 60.48]], "symbols": "O Si Si N N N N Si Si O O Si Si N N N N Si Si O O Si Si N N N N Si Si O O Si Si N N N N Si Si O O Si Si N N N N Si Si O O Si Si N N N N Si Si O O Si Si N N N N Si Si O O Si Si N N N N Si Si O O Si Si N N N N Si Si O O Si Si N N N N Si Si O O Si Si N N N N Si Si O O Si Si N N N N Si Si O O Si Si N N N N Si Si O O Si Si N N N N Si Si O O Si Si N N N N Si Si O K In Te Te Te Te K In K In Te Te Te Te K In K In Te Te Te Te K In K In Te Te Te Te K In K In Te Te Te Te K In K In Te Te Te Te K In K In Te Te Te Te K In", "substrate_atoms": 150, "positions_from_the_learned_potential_A": [[-4.51, 7.1, 7.32], [0.06, 7.37, 8.79], [-2.45, 8.98, 9.35], [-1.63, 7.55, 9.36], [-4.09, 8.94, 9.38], [-4.1, 6.23, 9.98], [-6.49, 4.84, 9.88], [-2.44, 6.34, 10.28], [-4.82, 4.72, 10.29], [-4.63, 9.81, 11.85], [-2.14, 6.63, 11.85], [-4.85, 4.66, 13.42], [-2.43, 6.32, 13.42], [-6.52, 4.81, 13.78], [-4.1, 6.17, 13.78], [-4.1, 8.92, 14.36], [-1.68, 7.55, 14.36], [-2.43, 9.06, 14.72], [-0.0, 7.4, 14.72], [-4.59, 7.06, 16.29], [-2.17, 9.4, 16.29], [-0.0, 7.4, 17.86], [-2.43, 9.06, 17.86], [-1.68, 7.55, 18.22], [-4.1, 8.92, 18.22], [-4.1, 6.17, 18.8], [-6.52, 4.81, 18.8], [-2.43, 6.32, 19.16], [-4.85, 4.66, 19.16], [-4.59, 9.81, 20.73], [-2.17, 6.66, 20.73], [-4.85, 4.66, 22.3], [-2.43, 6.32, 22.3], [-6.52, 4.81, 22.66], [-4.1, 6.17, 22.66], [-4.1, 8.92, 23.23], [-1.68, 7.55, 23.23], [-2.43, 9.06, 23.6], [-0.0, 7.4, 23.6], [-4.53, 7.04, 25.13], [-2.19, 9.43, 25.16], [0.03, 7.33, 26.74], [-2.36, 8.99, 26.71], [-1.67, 7.46, 26.98], [-4.07, 8.82, 27.07], [-4.13, 6.08, 27.61], [-6.54, 4.73, 27.68], [-2.46, 6.3, 28.0], [-4.88, 4.61, 28.07], [-2.41, 6.8, 29.49], [0.34, 1.61, 7.32], [-4.79, 7.37, 8.79], [2.4, 3.49, 9.35], [-6.48, 7.55, 9.36], [0.76, 3.45, 9.38], [-8.95, 6.23, 9.98], [3.2, 4.84, 9.88], [-7.29, 6.34, 10.28], [-4.82, 10.21, 10.29], [0.22, 4.32, 11.85], [-6.99, 6.63, 11.85], [-4.85, 10.15, 13.42], [-7.27, 6.32, 13.42], [3.17, 4.81, 13.78], [-8.95, 6.17, 13.78], [0.75, 3.43, 14.36], [-6.52, 7.55, 14.36], [2.42, 3.57, 14.72], [-4.85, 7.4, 14.72], [0.25, 1.57, 16.29], [2.68, 3.92, 16.29], [-4.85, 7.4, 17.86], [2.42, 3.57, 17.86], [-6.52, 7.55, 18.22], [0.75, 3.43, 18.22], [-8.95, 6.17, 18.8], [3.17, 4.81, 18.8], [-7.27, 6.32, 19.16], [-4.85, 10.15, 19.16], [0.25, 4.32, 20.73], [-7.02, 6.66, 20.73], [-4.85, 10.15, 22.3], [-7.27, 6.32, 22.3], [3.17, 4.81, 22.66], [-8.95, 6.17, 22.66], [0.75, 3.43, 23.23], [-6.52, 7.55, 23.23], [2.42, 3.57, 23.6], [-4.85, 7.4, 23.6], [0.24, 1.63, 25.19], [2.61, 3.94, 25.16], [-4.89, 7.3, 26.68], [2.38, 3.5, 26.71], [-6.56, 7.46, 26.91], [0.75, 3.41, 27.23], [-8.92, 6.14, 27.63], [3.19, 4.73, 27.62], [-7.2, 6.31, 28.08], [-4.87, 10.2, 27.5], [-6.81, 6.77, 29.51], [0.34, 7.1, 7.32], [0.06, 1.88, 8.79], [-2.45, 3.49, 9.35], [-1.63, 2.06, 9.36], [-4.09, 3.45, 9.38], [0.75, 6.23, 9.98], [-1.65, 4.84, 9.88], [2.41, 6.34, 10.28], [0.03, 4.72, 10.29], [-4.63, 4.32, 11.85], [2.71, 6.63, 11.85], [-0.0, 4.66, 13.42], [2.42, 6.32, 13.42], [-1.68, 4.81, 13.78], [0.75, 6.17, 13.78], [-4.1, 3.43, 14.36], [-1.68, 2.06, 14.36], [-2.43, 3.57, 14.72], [-0.0, 1.91, 14.72], [0.25, 7.06, 16.29], [-2.17, 3.92, 16.29], [-0.0, 1.91, 17.86], [-2.43, 3.57, 17.86], [-1.68, 2.06, 18.22], [-4.1, 3.43, 18.22], [0.75, 6.17, 18.8], [-1.68, 4.81, 18.8], [2.42, 6.32, 19.16], [-0.0, 4.66, 19.16], [-4.59, 4.32, 20.73], [2.68, 6.66, 20.73], [-0.0, 4.66, 22.3], [2.42, 6.32, 22.3], [-1.68, 4.81, 22.66], [0.75, 6.17, 22.66], [-4.1, 3.43, 23.23], [-1.68, 2.06, 23.23], [-2.43, 3.57, 23.6], [-0.0, 1.91, 23.6], [0.31, 7.06, 25.16], [-2.2, 3.88, 25.19], [-0.03, 1.95, 26.77], [-2.43, 3.53, 26.76], [-1.69, 2.02, 27.14], [-4.1, 3.37, 27.16], [0.78, 6.14, 27.72], [-1.68, 4.78, 27.69], [2.46, 6.3, 28.2], [-0.03, 4.67, 28.15], [2.82, 6.41, 29.71], [3.58, 5.57, 53.16], [-1.65, 7.89, 52.63], [-2.88, 5.45, 52.98], [0.94, 2.75, 52.54], [-7.55, 4.82, 52.6], [0.94, 7.29, 51.79], [-5.34, 7.68, 51.52], [-0.54, 4.88, 51.51], [-4.65, 4.63, 49.84], [0.37, 1.87, 49.89], [3.59, 5.05, 49.59], [-2.52, 7.58, 49.09], [-1.01, 4.09, 48.86], [-7.07, 6.69, 48.37], [1.06, 7.08, 48.12], [-3.81, 9.85, 48.09], [1.81, 4.06, 46.42], [-3.02, 6.79, 46.44], [-4.61, 4.46, 46.17], [-0.98, 1.56, 45.67], [-4.33, 9.06, 45.44], [-0.7, 6.16, 44.94], [-7.12, 6.55, 44.69], [-2.29, 3.83, 44.67], [-1.52, 9.02, 42.99], [3.35, 6.26, 43.01], [1.76, 3.93, 42.74], [-4.31, 6.52, 42.24], [-2.81, 3.04, 42.01], [-8.88, 5.62, 41.51], [-0.75, 6.02, 41.26], [-5.62, 8.78, 41.24], [0.0, 3.0, 39.56], [-4.83, 5.73, 39.58], [-1.57, 8.89, 39.31], [2.06, 5.98, 38.81], [-6.14, 7.99, 38.58], [-2.51, 5.09, 38.09], [-8.93, 5.49, 37.83], [-4.1, 2.76, 37.81], [-3.33, 7.95, 36.13], [1.54, 5.2, 36.15], [-0.05, 2.87, 35.88], [-5.96, 5.39, 35.22], [0.24, 7.45, 35.13], [3.77, 4.51, 34.57], [-2.47, 4.79, 34.46], [-7.46, 7.63, 34.46], [-2.13, 1.58, 32.08], [-6.75, 4.66, 32.59], [-3.15, 7.65, 32.69], [0.1, 4.43, 30.7], [-8.39, 6.76, 32.0], [-4.58, 4.05, 30.63], [-6.07, 8.94, 30.73], [-1.05, 6.97, 30.98]], "relaxed_positions_A": [[-4.51, 7.1, 7.32], [0.06, 7.37, 8.79], [-2.45, 8.98, 9.35], [-1.63, 7.55, 9.36], [-4.09, 8.94, 9.38], [-4.1, 6.23, 9.98], [-6.49, 4.84, 9.88], [-2.44, 6.34, 10.28], [-4.82, 4.72, 10.29], [-4.63, 9.81, 11.85], [-2.14, 6.63, 11.85], [-4.85, 4.66, 13.42], [-2.43, 6.32, 13.42], [-6.52, 4.81, 13.78], [-4.1, 6.17, 13.78], [-4.1, 8.92, 14.36], [-1.68, 7.55, 14.36], [-2.43, 9.06, 14.72], [-0.0, 7.4, 14.72], [-4.59, 7.06, 16.29], [-2.17, 9.4, 16.29], [-0.0, 7.4, 17.86], [-2.43, 9.06, 17.86], [-1.68, 7.55, 18.22], [-4.1, 8.92, 18.22], [-4.1, 6.17, 18.8], [-6.52, 4.81, 18.8], [-2.43, 6.32, 19.16], [-4.85, 4.66, 19.16], [-4.59, 9.81, 20.73], [-2.17, 6.66, 20.73], [-4.85, 4.66, 22.3], [-2.43, 6.32, 22.3], [-6.52, 4.81, 22.66], [-4.1, 6.17, 22.66], [-4.1, 8.92, 23.23], [-1.68, 7.55, 23.23], [-2.43, 9.06, 23.6], [-0.0, 7.4, 23.6], [-4.52, 7.04, 25.13], [-2.19, 9.44, 25.15], [0.03, 7.33, 26.73], [-2.36, 8.99, 26.71], [-1.67, 7.46, 26.97], [-4.07, 8.82, 27.08], [-4.13, 6.08, 27.6], [-6.54, 4.73, 27.68], [-2.46, 6.3, 28.0], [-4.88, 4.6, 28.08], [-2.4, 6.83, 29.48], [0.34, 1.61, 7.32], [-4.79, 7.37, 8.79], [2.4, 3.49, 9.35], [-6.48, 7.55, 9.36], [0.76, 3.45, 9.38], [-8.95, 6.23, 9.98], [3.2, 4.84, 9.88], [-7.29, 6.34, 10.28], [-4.82, 10.21, 10.29], [0.22, 4.32, 11.85], [-6.99, 6.63, 11.85], [-4.85, 10.15, 13.42], [-7.27, 6.32, 13.42], [3.17, 4.81, 13.78], [-8.95, 6.17, 13.78], [0.75, 3.43, 14.36], [-6.52, 7.55, 14.36], [2.42, 3.57, 14.72], [-4.85, 7.4, 14.72], [0.25, 1.57, 16.29], [2.68, 3.92, 16.29], [-4.85, 7.4, 17.86], [2.42, 3.57, 17.86], [-6.52, 7.55, 18.22], [0.75, 3.43, 18.22], [-8.95, 6.17, 18.8], [3.17, 4.81, 18.8], [-7.27, 6.32, 19.16], [-4.85, 10.15, 19.16], [0.25, 4.32, 20.73], [-7.02, 6.66, 20.73], [-4.85, 10.15, 22.3], [-7.27, 6.32, 22.3], [3.17, 4.81, 22.66], [-8.95, 6.17, 22.66], [0.75, 3.43, 23.23], [-6.52, 7.55, 23.23], [2.42, 3.57, 23.6], [-4.85, 7.4, 23.6], [0.25, 1.62, 25.19], [2.62, 3.95, 25.16], [-4.88, 7.3, 26.69], [2.38, 3.51, 26.71], [-6.56, 7.47, 26.91], [0.75, 3.41, 27.22], [-8.91, 6.15, 27.62], [3.19, 4.74, 27.61], [-7.2, 6.31, 28.08], [-4.87, 10.2, 27.5], [-6.79, 6.78, 29.5], [0.34, 7.1, 7.32], [0.06, 1.88, 8.79], [-2.45, 3.49, 9.35], [-1.63, 2.06, 9.36], [-4.09, 3.45, 9.38], [0.75, 6.23, 9.98], [-1.65, 4.84, 9.88], [2.41, 6.34, 10.28], [0.03, 4.72, 10.29], [-4.63, 4.32, 11.85], [2.71, 6.63, 11.85], [-0.0, 4.66, 13.42], [2.42, 6.32, 13.42], [-1.68, 4.81, 13.78], [0.75, 6.17, 13.78], [-4.1, 3.43, 14.36], [-1.68, 2.06, 14.36], [-2.43, 3.57, 14.72], [-0.0, 1.91, 14.72], [0.25, 7.06, 16.29], [-2.17, 3.92, 16.29], [-0.0, 1.91, 17.86], [-2.43, 3.57, 17.86], [-1.68, 2.06, 18.22], [-4.1, 3.43, 18.22], [0.75, 6.17, 18.8], [-1.68, 4.81, 18.8], [2.42, 6.32, 19.16], [-0.0, 4.66, 19.16], [-4.59, 4.32, 20.73], [2.68, 6.66, 20.73], [-0.0, 4.66, 22.3], [2.42, 6.32, 22.3], [-1.68, 4.81, 22.66], [0.75, 6.17, 22.66], [-4.1, 3.43, 23.23], [-1.68, 2.06, 23.23], [-2.43, 3.57, 23.6], [-0.0, 1.91, 23.6], [0.32, 7.05, 25.15], [-2.19, 3.88, 25.18], [-0.03, 1.95, 26.77], [-2.43, 3.54, 26.76], [-1.69, 2.02, 27.13], [-4.1, 3.37, 27.15], [0.77, 6.14, 27.73], [-1.68, 4.78, 27.68], [2.46, 6.3, 28.21], [-0.03, 4.67, 28.16], [2.83, 6.41, 29.71], [3.58, 5.56, 53.19], [-1.64, 7.88, 52.66], [-2.88, 5.43, 53.01], [0.94, 2.73, 52.57], [-7.55, 4.8, 52.64], [0.94, 7.28, 51.82], [-5.34, 7.67, 51.55], [-0.53, 4.87, 51.55], [-4.64, 4.62, 49.88], [0.37, 1.86, 49.92], [3.59, 5.04, 49.62], [-2.51, 7.57, 49.12], [-1.0, 4.08, 48.89], [-7.07, 6.68, 48.4], [1.06, 7.07, 48.15], [-3.81, 9.84, 48.13], [1.81, 4.05, 46.45], [-3.01, 6.78, 46.47], [-4.6, 4.45, 46.2], [-0.98, 1.55, 45.7], [-4.33, 9.05, 45.47], [-0.7, 6.14, 44.98], [-7.11, 6.54, 44.72], [-2.29, 3.82, 44.7], [-1.52, 9.01, 43.02], [3.35, 6.25, 43.04], [1.76, 3.92, 42.77], [-4.31, 6.5, 42.27], [-2.81, 3.03, 42.04], [-8.87, 5.61, 41.55], [-0.75, 6.01, 41.29], [-5.62, 8.77, 41.27], [0.0, 2.98, 39.59], [-4.82, 5.72, 39.61], [-1.56, 8.88, 39.34], [2.06, 5.97, 38.84], [-6.14, 7.98, 38.61], [-2.51, 5.08, 38.12], [-8.92, 5.47, 37.86], [-4.1, 2.75, 37.84], [-3.32, 7.94, 36.17], [1.55, 5.18, 36.19], [-0.04, 2.85, 35.91], [-5.96, 5.38, 35.26], [0.24, 7.43, 35.16], [3.76, 4.5, 34.57], [-2.48, 4.78, 34.5], [-7.46, 7.62, 34.48], [-2.13, 1.54, 32.09], [-6.74, 4.67, 32.63], [-3.16, 7.66, 32.69], [0.11, 4.42, 30.7], [-8.4, 6.74, 32.03], [-4.56, 4.02, 30.62], [-6.07, 8.91, 30.74], [-1.07, 6.96, 31.0]], "largest_force_eV_per_A": 0.077}, "notes_on_the_results": {"warnings": ["Alone, the slab of Si₂N₂O has states deep in its gap, as a face that isn't fully reconstructed does. Its bare levels, the dipole and the work may therefore be far from a real surface's, and so may the line-up where the crystals hardly bond.", "The joined cell has rearranged, moving an atom of Te in KInTe₂ by 1.4 Å, and another search could end elsewhere.", "Alone, the slab of Si₂N₂O has rearranged, moving an atom of O by 1.6 Å. Its bare levels are that slab's, and the work is measured against it.", "The method joins the film to the table's slab again only where under 0.5 J/m² of work is left, so this joined cell is the search's own, and may not be the lowest. A lower one would have a higher work, and could have another line-up and dipole.", "The comparison with measurements had each search's own bare slabs and joined cell, so it doesn't test a work that is found this way."]}, "run_times": ["structure search with the learned potential PET-MAD and D3 (206 atoms): 689 s on 16 vCPUs (AMD EPYC).", "r²SCAN+rVV10 potentials and edges of a bulk crystal in our DFT code, 2 runs (8 to 10 atoms): 5 to 12 s each on 16 vCPUs (AMD EPYC).", "HSE06 band edges of a bulk crystal in our DFT code, 2 runs (8 to 10 atoms): 7 to 10 s each on 16 vCPUs (AMD EPYC).", "r²SCAN+rVV10 relaxation of a slab in our DFT code, 3 runs (56 to 206 atoms): 91 to 402 s each on 16 vCPUs (Intel Xeon).", "r²SCAN+rVV10 single point of a slab in our DFT code, 3 runs (56 to 206 atoms): 50 to 202 s each on 16 vCPUs (AMD EPYC, Intel Xeon).", "r²SCAN+rVV10 single point of the table's slab in our DFT code (150 atoms): 94 s on 16 vCPUs (Intel Xeon).", "HSE06 band edges of Si₂N₂O, at listed points and over the zone, in our DFT code (10 atoms): 11 s on 16 vCPUs (AMD EPYC).", "HSE06 band edges of KInTe₂, at listed points and over the zone, in our DFT code (8 atoms): 14 s on 16 vCPUs (AMD EPYC)."]}